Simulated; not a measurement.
{"material": "P-3m1 Tm₂O₂S(01-11) on Cmc2₁ Si₂N₂O(110)", "family": "junctions of semiconductors and insulators", "design": {"substrate": "Si2N2O", "film": "Tm2O2S", "fit": 1}, "method": "One abrupt interface between two stoichiometric slabs in vacuum, at 0 K, with the film strained to the substrate. Indices are on the axes of each space group's standard setting. Each crystal was relaxed beforehand in r²SCAN+rVV10 in VASP. The learned potential PET-MAD ranked its faces and endings, and with D3 chose the arrangement, and but for magnetic metals and some other magnets set the film's thinning and inner displacements and each slab's far face, which DFT holds as they are. r²SCAN+rVV10 in our DFT code (PAW, 480 eV, dipole correction) relaxed up to 6 Å on each side of the interface, and the same atoms of each slab alone, for up to three pairs of endings. The values are those of the pair with the highest work of separation less the cost of its two cuts, which is the potential's less what the bare slabs gain in DFT. Band edges are those of the unstrained bulk crystals in HSE06, plus any spin–orbit shift from r²SCAN in VASP, lined up by the atoms' potentials in each slab's middle, and followed to the interface along any field there.", "check_against_measurements": {"summary": "The valence offsets were compared with published measurements on 103 pairs, whatever face was measured, and the conduction offsets on 40, many of them derived from measured gaps. They were 0.91 and 0.93 eV off (root mean square). Half of the valence offsets were within 0.38 eV, but 19 missed by over 1 eV, and the worst by 3.9 eV. Sorted afterwards, those with a face that is said to be made neutral by a partly filled plane, or with a warning of a field, did no better than predicting no change, and those with a gap of over 6 eV were about 1.2 eV off. The work and the dipole are unchecked. About a fifth of the library was added after this comparison: most of its magnets, ordered alloys and semimetals, every crystal of over 24 atoms, and those with Pr, Nd or a noble gas.", "properties": {"valence offset": {"bar": "missed, with a mean error in a change of 0.92 eV, against a bar of 0.35 and 1.76 for predicting no change", "least_change_taken_as_resolved": "0.95 eV"}, "conduction offset": {"bar": "missed, with a mean error in a change of 0.70 eV, against a bar of 0.35 and 1.42 for predicting no change", "least_change_taken_as_resolved": "0.95 eV"}}}, "known_limit": "Where our DFT code holds a lanthanide's 4f shell in the core, it uses pslibrary's PAW files with an added f projector. That projector was set by agreement with VASP, so a repeat in VASP isn't wholly independent.", "warnings": ["The 4f electrons of Tm are held in the core, as for a trivalent atom, by pslibrary's PAW files with an added f projector that was set by agreement with VASP.", "Nothing tests how far the two crystals would react in time, or whether this interface could be grown. Other faces, endings or oxygen contents can give very different values."], "caution": "Some of these results are doubtful; see the notes after them.", "substrate": {"formula": "Si2N2O", "space_group": "Cmc2_1", "lattice_lengths_A": [8.874, 5.489, 4.849], "face": "(110)", "cells_in_the_ending": 1, "outer_planes_before_relaxing": "SiN, O at 0.6 Å, N at 1.2 Å, Si₂ at 1.6 Å", "on_the_relaxed_bare_face": "each element's outermost atom lies at a depth of 0.0 Å for N, 0.4 Å for Si and 0.5 Å for O", "hse06_gap_eV": 6.65, "r2scan_rvv10_gap_without_spin_orbit_coupling_eV": 5.54, "spin_orbit_coupling_included": false, "bare_ionisation_energy_eV": 7.83, "bare_electron_affinity_eV": 1.18}, "film": {"formula": "Tm2O2S", "space_group": "P-3m1", "lattice_lengths_A": [3.705, 3.705, 6.474], "face": "(01-11)", "cells_in_the_ending": 1, "outer_planes_before_relaxing": "O, Tm₂S at 0.9 Å, O at 1.7 Å, O at 2.9 Å", "on_the_relaxed_bare_face": "each element's outermost atom lies at a depth of 0.0 Å for O, 0.6 Å for S and 0.6 Å for Tm", "note": "The lattice lengths are the unstrained crystal's, and the bare levels the strained film's.", "hse06_gap_eV": 4.13, "r2scan_rvv10_gap_without_spin_orbit_coupling_eV": 3.45, "spin_orbit_coupling_included": true, "bare_ionisation_energy_eV": 6.2, "bare_electron_affinity_eV": 2.07}, "fit": "3 cells of Tm₂O₂S(01-11) on 3 of Si₂N₂O(110), with [1-213] along [1-12], in 75.9 Å² and 225 atoms; the film is strained by −0.9% and −4.6% in the plane and +2.2% along its normal", "values": {"valence_offset_eV": -0.08, "conduction_offset_eV": -2.6, "work_of_separation_J_per_m2": 1.67, "shortest_distance_across_A": 1.65, "interface_dipole_eV": -1.71, "alignment": "between types I and II, as the two valence edges are nearly level"}, "standard_errors": {}, "definitions": {"valence_offset_eV": "The film's valence edge less the substrate's.", "conduction_offset_eV": "The film's conduction edge less the substrate's.", "work_of_separation_J_per_m2": "The energy to part the interface into two relaxed slabs, with the film still strained.", "shortest_distance_across_A": "The shortest distance between an atom of the substrate and one of the film.", "interface_dipole_eV": "How far joining raises the film's levels against the substrate's, from where a common vacuum level puts them."}, "search": ["the learned potential PET-MAD, with D3's dispersion, relaxed 32 placings, and has a work of separation of 1.71 J/m² for this one", "Si₂N₂O ends, before relaxing and in one cell of its face, in SiN, O at 0.6 Å, N at 1.2 Å, Si₂ at 1.6 Å", "Tm₂O₂S ends, before relaxing and in one cell of its face, in O, Tm₂S at 0.9 Å, O at 1.7 Å, O at 2.9 Å", "the potential has no spin, and was given Y in place of Tm"], "other_endings": [], "bonding": "shortest distance across 1.65 Å (O–Si, the film's atom first); contacts within 1.17 times their covalent radii and 0.7 Å of both atoms' shortest: O–Si 2.6 per nm² at 1.65–1.71 Å, S–Si 1.3 per nm² at 2.24 Å, Tm–N 4.0 per nm² at 2.32–2.39 Å, Tm–O 1.3 per nm² at 2.82 Å", "structure": {"cell_A": [[4.849, 5.217, 0.0], [-9.698, 5.217, 0.0], [0.0, 0.0, 51.84]], "symbols": "N Si O N Si Si N O Si N N Si O N Si Si N O Si N N Si O N Si Si N O Si N N Si O N Si Si N O Si N N Si O N Si Si N O Si N N Si O N Si Si N O Si N N Si O N Si Si N O Si N N Si O N Si Si N O Si N N Si O N Si Si N O Si N N Si O N Si Si N O Si N N Si O N Si Si N O Si N N Si O N Si Si N O Si N O Tm S Tm O O Tm S Tm O O Tm S Tm O O Tm S Tm O O Tm S Tm O O Tm S Tm O O Tm S Tm O O Tm S Tm O O Tm S Tm O O Tm S Tm O O Tm S Tm O O Tm S Tm O O Tm S Tm O O Tm S Tm O O Tm S Tm O O Tm S Tm O O Tm S Tm O O Tm S Tm O O Tm S Tm O O Tm S Tm O O Tm S Tm O", "substrate_atoms": 120, "positions_from_the_learned_potential_A": [[-4.12, 7.48, 6.73], [-2.62, 7.84, 7.15], [-6.88, 4.1, 7.26], [-1.67, 6.68, 7.89], [0.03, 6.9, 8.13], [-7.27, 5.22, 8.41], [-4.1, 5.41, 8.7], [-4.63, 7.99, 9.37], [-4.85, 4.31, 9.82], [-6.53, 4.71, 9.88], [-4.1, 9.72, 11.36], [-7.28, 4.88, 11.42], [-2.17, 6.39, 11.95], [-6.52, 3.77, 12.51], [-4.85, 4.01, 12.83], [-2.43, 7.55, 13.07], [-4.1, 7.78, 13.38], [-9.44, 5.16, 13.94], [-0.0, 6.67, 14.48], [-1.68, 7.06, 14.54], [-4.1, 6.82, 16.02], [-2.43, 7.21, 16.08], [-2.17, 8.72, 16.62], [-1.68, 6.1, 17.18], [-0.0, 6.34, 17.5], [-7.27, 4.66, 17.73], [-8.95, 4.89, 18.05], [-4.59, 7.49, 18.61], [-4.85, 3.79, 19.17], [-6.52, 4.18, 19.21], [-4.1, 9.23, 20.68], [-7.26, 4.36, 20.76], [-2.09, 5.79, 21.39], [-1.66, 8.46, 21.85], [-4.84, 3.46, 22.21], [-2.38, 7.0, 22.47], [-4.08, 7.19, 22.55], [-4.4, 9.74, 23.35], [-0.08, 6.0, 23.66], [-1.61, 6.63, 23.95], [0.73, 2.26, 6.73], [2.23, 2.62, 7.15], [2.81, 4.1, 7.26], [-6.52, 6.68, 7.89], [-4.82, 6.9, 8.13], [2.43, 5.22, 8.41], [-8.95, 5.41, 8.7], [0.22, 2.77, 9.37], [-4.85, 9.53, 9.82], [3.17, 4.71, 9.88], [0.75, 4.51, 11.36], [2.42, 4.88, 11.42], [-7.02, 6.39, 11.95], [3.17, 3.77, 12.51], [-4.85, 9.22, 12.83], [-7.27, 7.55, 13.07], [0.75, 2.56, 13.38], [0.25, 5.16, 13.94], [-4.85, 6.67, 14.48], [-6.52, 7.06, 14.54], [0.75, 1.61, 16.02], [-7.27, 7.21, 16.08], [2.68, 3.5, 16.62], [-6.52, 6.1, 17.18], [-4.85, 6.34, 17.5], [2.42, 4.66, 17.73], [0.75, 4.89, 18.05], [0.25, 2.27, 18.61], [-4.85, 9.0, 19.15], [3.18, 4.14, 19.19], [0.76, 3.85, 20.65], [2.41, 4.29, 20.72], [-7.0, 5.88, 21.26], [-6.52, 8.48, 21.87], [-4.82, 8.66, 22.14], [-7.24, 6.98, 22.46], [0.75, 1.93, 22.7], [0.18, 4.49, 23.17], [-4.88, 6.19, 23.7], [-6.51, 6.54, 23.89], [-4.12, 2.26, 6.73], [-2.62, 2.62, 7.15], [-2.03, 4.1, 7.26], [-1.67, 1.46, 7.89], [0.03, 1.68, 8.13], [-2.42, 5.22, 8.41], [0.75, 5.41, 8.7], [-4.63, 2.77, 9.37], [-0.0, 4.31, 9.82], [-1.68, 4.71, 9.88], [-4.1, 4.51, 11.36], [-2.43, 4.88, 11.42], [-2.17, 1.17, 11.95], [-1.68, 3.77, 12.51], [-0.0, 4.01, 12.83], [-2.43, 2.33, 13.07], [-4.1, 2.56, 13.38], [-4.59, 5.16, 13.94], [-0.0, 1.45, 14.48], [-1.68, 1.84, 14.54], [0.75, 6.82, 16.02], [-2.43, 1.99, 16.08], [-2.17, 3.5, 16.62], [3.17, 6.1, 17.18], [-0.0, 1.12, 17.5], [-2.43, 4.66, 17.73], [-4.1, 4.89, 18.05], [0.25, 7.49, 18.61], [-0.01, 3.78, 19.13], [-1.68, 4.19, 19.21], [-4.1, 3.96, 20.71], [-2.42, 4.32, 20.78], [2.54, 5.85, 21.12], [-1.69, 3.13, 21.79], [-0.03, 3.32, 22.07], [-2.45, 1.68, 22.37], [0.75, 7.19, 22.74], [-4.55, 4.62, 23.34], [-0.1, 0.82, 23.68], [-1.73, 1.05, 23.75], [0.64, 6.03, 45.11], [-1.45, 6.01, 44.43], [-0.82, 3.28, 44.52], [-3.35, 2.43, 44.0], [-0.57, 7.67, 43.23], [-1.7, 5.51, 42.2], [-0.54, 3.8, 41.4], [-3.08, 2.92, 41.2], [-0.79, 7.23, 41.07], [0.36, 5.5, 40.32], [-0.75, 3.41, 39.1], [-2.82, 3.45, 38.34], [-0.51, 7.76, 38.21], [0.19, 5.11, 38.08], [-1.88, 5.16, 37.33], [-3.0, 3.08, 36.16], [-5.07, 3.12, 35.4], [0.47, 5.69, 35.27], [-2.06, 4.78, 35.14], [-0.9, 3.09, 34.39], [-0.41, 7.96, 33.22], [0.75, 6.27, 32.47], [-1.78, 5.36, 32.34], [-1.08, 2.71, 32.2], [-3.16, 2.76, 31.45], [0.61, 5.84, 30.2], [-1.47, 5.9, 29.48], [-0.81, 3.27, 29.18], [-3.34, 2.34, 29.17], [-0.56, 7.61, 28.41], [-1.72, 5.58, 27.16], [-0.53, 3.85, 26.35], [0.31, 1.18, 25.84], [-0.78, 7.27, 26.16], [0.42, 5.65, 25.25], [-2.59, 7.77, 45.11], [-4.68, 7.75, 44.43], [-4.05, 5.02, 44.52], [-6.58, 4.17, 44.0], [-3.8, 9.41, 43.23], [-4.93, 7.25, 42.2], [-3.77, 5.54, 41.4], [-6.32, 4.66, 41.2], [-4.02, 8.97, 41.07], [-2.87, 7.23, 40.32], [-3.98, 5.15, 39.1], [-6.05, 5.19, 38.34], [-3.74, 9.5, 38.21], [-3.04, 6.85, 38.08], [-5.11, 6.9, 37.33], [-6.24, 4.82, 36.16], [-8.31, 4.86, 35.4], [-2.76, 7.43, 35.27], [-5.3, 6.52, 35.14], [-4.13, 4.83, 34.39], [-3.64, 9.7, 33.22], [-2.48, 8.01, 32.47], [-5.02, 7.1, 32.34], [-4.32, 4.45, 32.2], [-6.39, 4.49, 31.45], [-2.66, 7.62, 30.22], [-4.76, 7.65, 29.51], [-4.04, 4.98, 29.42], [-6.63, 4.11, 29.18], [-3.87, 9.37, 28.35], [-4.94, 7.2, 27.39], [-3.89, 5.35, 26.75], [-3.07, 2.91, 26.29], [-4.07, 8.8, 26.1], [-4.15, 6.66, 25.1], [3.88, 4.29, 45.11], [1.78, 4.27, 44.43], [-7.28, 6.76, 44.52], [-0.11, 0.69, 44.0], [2.67, 5.93, 43.23], [1.53, 3.77, 42.2], [-7.0, 7.28, 41.4], [0.15, 1.18, 41.2], [2.44, 5.49, 41.07], [-6.1, 8.97, 40.32], [-7.22, 6.89, 39.1], [0.41, 1.71, 38.34], [2.72, 6.02, 38.21], [-6.27, 8.59, 38.08], [1.35, 3.42, 37.33], [0.23, 1.34, 36.16], [-1.84, 1.38, 35.4], [-5.99, 9.17, 35.27], [1.17, 3.04, 35.14], [-7.37, 6.56, 34.39], [2.82, 6.22, 33.22], [3.99, 4.53, 32.47], [1.45, 3.62, 32.34], [-7.55, 6.19, 32.2], [0.08, 1.02, 31.45], [3.77, 4.15, 30.24], [1.75, 4.14, 29.33], [-7.31, 6.73, 29.27], [-0.13, 0.62, 29.21], [2.71, 5.86, 28.29], [1.47, 3.77, 27.07], [-6.86, 7.22, 26.16], [-6.41, 4.51, 26.32], [2.52, 5.52, 25.99], [-6.03, 9.03, 25.52]], "relaxed_positions_A": [[-4.12, 7.48, 6.73], [-2.62, 7.84, 7.15], [-6.88, 4.1, 7.26], [-1.67, 6.68, 7.89], [0.03, 6.9, 8.13], [-7.27, 5.22, 8.41], [-4.1, 5.41, 8.7], [-4.63, 7.99, 9.37], [-4.85, 4.31, 9.82], [-6.53, 4.71, 9.88], [-4.1, 9.72, 11.36], [-7.28, 4.88, 11.42], [-2.17, 6.39, 11.95], [-6.52, 3.77, 12.51], [-4.85, 4.01, 12.83], [-2.43, 7.55, 13.07], [-4.1, 7.78, 13.38], [-9.44, 5.16, 13.94], [-0.0, 6.67, 14.48], [-1.68, 7.06, 14.54], [-4.1, 6.82, 16.02], [-2.43, 7.21, 16.08], [-2.17, 8.72, 16.62], [-1.68, 6.1, 17.18], [-0.0, 6.34, 17.5], [-7.27, 4.66, 17.73], [-8.95, 4.89, 18.05], [-4.59, 7.49, 18.61], [-4.85, 3.79, 19.16], [-6.52, 4.18, 19.22], [-4.11, 9.25, 20.69], [-7.26, 4.36, 20.77], [-2.07, 5.78, 21.39], [-1.67, 8.47, 21.87], [-4.84, 3.46, 22.22], [-2.37, 6.99, 22.46], [-4.09, 7.18, 22.52], [-4.4, 9.71, 23.4], [-0.09, 5.99, 23.65], [-1.61, 6.61, 23.95], [0.73, 2.26, 6.73], [2.23, 2.62, 7.15], [2.81, 4.1, 7.26], [-6.52, 6.68, 7.89], [-4.82, 6.9, 8.13], [2.43, 5.22, 8.41], [-8.95, 5.41, 8.7], [0.22, 2.77, 9.37], [-4.85, 9.53, 9.82], [3.17, 4.71, 9.88], [0.75, 4.51, 11.36], [2.42, 4.88, 11.42], [-7.02, 6.39, 11.95], [3.17, 3.77, 12.51], [-4.85, 9.22, 12.83], [-7.27, 7.55, 13.07], [0.75, 2.56, 13.38], [0.25, 5.16, 13.94], [-4.85, 6.67, 14.48], [-6.52, 7.06, 14.54], [0.75, 1.61, 16.02], [-7.27, 7.21, 16.08], [2.68, 3.5, 16.62], [-6.52, 6.1, 17.18], [-4.85, 6.34, 17.5], [2.42, 4.66, 17.73], [0.75, 4.89, 18.05], [0.25, 2.27, 18.61], [-4.85, 9.01, 19.14], [3.17, 4.14, 19.19], [0.75, 3.86, 20.66], [2.41, 4.3, 20.72], [-6.99, 5.88, 21.28], [-6.52, 8.49, 21.88], [-4.82, 8.66, 22.13], [-7.24, 6.99, 22.46], [0.74, 1.92, 22.71], [0.19, 4.46, 23.22], [-4.88, 6.21, 23.68], [-6.51, 6.58, 23.91], [-4.12, 2.26, 6.73], [-2.62, 2.62, 7.15], [-2.03, 4.1, 7.26], [-1.67, 1.46, 7.89], [0.03, 1.68, 8.13], [-2.42, 5.22, 8.41], [0.75, 5.41, 8.7], [-4.63, 2.77, 9.37], [-0.0, 4.31, 9.82], [-1.68, 4.71, 9.88], [-4.1, 4.51, 11.36], [-2.43, 4.88, 11.42], [-2.17, 1.17, 11.95], [-1.68, 3.77, 12.51], [-0.0, 4.01, 12.83], [-2.43, 2.33, 13.07], [-4.1, 2.56, 13.38], [-4.59, 5.16, 13.94], [-0.0, 1.45, 14.48], [-1.68, 1.84, 14.54], [0.75, 6.82, 16.02], [-2.43, 1.99, 16.08], [-2.17, 3.5, 16.62], [3.17, 6.1, 17.18], [-0.0, 1.12, 17.5], [-2.43, 4.66, 17.73], [-4.1, 4.89, 18.05], [0.25, 7.49, 18.61], [-0.01, 3.78, 19.13], [-1.68, 4.18, 19.22], [-4.1, 3.96, 20.72], [-2.42, 4.31, 20.78], [2.54, 5.86, 21.12], [-1.7, 3.13, 21.82], [-0.03, 3.32, 22.08], [-2.45, 1.67, 22.38], [0.74, 7.19, 22.75], [-4.55, 4.62, 23.36], [-0.11, 0.8, 23.69], [-1.74, 1.02, 23.76], [0.62, 6.0, 44.84], [-1.47, 5.98, 44.17], [-0.84, 3.25, 44.26], [-3.37, 2.4, 43.74], [-0.59, 7.64, 42.97], [-1.72, 5.49, 41.94], [-0.56, 3.78, 41.14], [-3.11, 2.89, 40.94], [-0.81, 7.2, 40.81], [0.34, 5.47, 40.06], [-0.77, 3.38, 38.83], [-2.84, 3.42, 38.08], [-0.53, 7.73, 37.95], [0.17, 5.09, 37.82], [-1.9, 5.13, 37.06], [-3.03, 3.05, 35.9], [-5.1, 3.09, 35.14], [0.45, 5.66, 35.01], [-2.09, 4.76, 34.88], [-0.92, 3.06, 34.12], [-0.43, 7.94, 32.96], [0.73, 6.24, 32.2], [-1.81, 5.33, 32.07], [-1.11, 2.69, 31.94], [-3.18, 2.73, 31.19], [0.59, 5.83, 30.0], [-1.49, 5.9, 29.3], [-0.82, 3.26, 29.04], [-3.36, 2.32, 29.0], [-0.58, 7.59, 28.3], [-1.75, 5.59, 27.05], [-0.54, 3.88, 26.28], [0.3, 1.2, 25.86], [-0.78, 7.27, 26.09], [0.42, 5.67, 25.26], [-2.61, 7.74, 44.84], [-4.71, 7.72, 44.17], [-4.07, 4.99, 44.26], [-6.6, 4.14, 43.74], [-3.82, 9.38, 42.97], [-4.96, 7.23, 41.94], [-3.79, 5.52, 41.14], [-6.34, 4.63, 40.94], [-4.05, 8.94, 40.81], [-2.89, 7.21, 40.06], [-4.01, 5.12, 38.83], [-6.07, 5.16, 38.08], [-3.76, 9.47, 37.95], [-3.06, 6.83, 37.82], [-5.14, 6.87, 37.06], [-6.26, 4.79, 35.9], [-8.33, 4.83, 35.14], [-2.78, 7.4, 35.01], [-5.32, 6.5, 34.88], [-4.16, 4.8, 34.12], [-3.66, 9.68, 32.96], [-2.5, 7.98, 32.2], [-5.04, 7.07, 32.07], [-4.34, 4.43, 31.94], [-6.41, 4.47, 31.19], [-2.68, 7.59, 30.03], [-4.77, 7.64, 29.34], [-4.05, 4.97, 29.25], [-6.65, 4.08, 29.0], [-3.88, 9.34, 28.24], [-4.94, 7.17, 27.29], [-3.88, 5.35, 26.63], [-3.07, 2.92, 26.21], [-4.1, 8.77, 26.04], [-4.13, 6.7, 25.06], [3.85, 4.27, 44.84], [1.76, 4.24, 44.17], [-7.3, 6.73, 44.26], [-0.14, 0.66, 43.74], [2.64, 5.9, 42.97], [1.51, 3.75, 41.94], [-7.02, 7.26, 41.14], [0.13, 1.15, 40.94], [2.42, 5.46, 40.81], [-6.12, 8.95, 40.06], [-7.24, 6.86, 38.83], [0.39, 1.69, 38.08], [2.7, 6.0, 37.95], [-6.3, 8.57, 37.82], [1.33, 3.39, 37.06], [0.21, 1.31, 35.9], [-1.86, 1.35, 35.14], [-6.02, 9.14, 35.01], [1.15, 3.02, 34.88], [-7.39, 6.54, 34.12], [2.8, 6.2, 32.96], [3.96, 4.5, 32.2], [1.43, 3.59, 32.07], [-7.57, 6.16, 31.94], [0.06, 0.99, 31.19], [3.76, 4.14, 30.03], [1.74, 4.14, 29.16], [-7.32, 6.72, 29.1], [-0.15, 0.59, 29.02], [2.69, 5.85, 28.18], [1.42, 3.8, 26.98], [-6.86, 7.22, 26.11], [-6.42, 4.49, 26.24], [2.5, 5.51, 25.94], [-6.04, 9.04, 25.58]], "largest_force_eV_per_A": 0.053}, "notes_on_the_results": {"warnings": ["The joined cell has rearranged, moving an atom of O in Tm₂O₂S by 1.4 Å, and another search could end elsewhere."]}, "run_times": ["structure search with the learned potential PET-MAD and D3 (225 atoms): 998 s on 16 vCPUs (AMD EPYC).", "r²SCAN+rVV10 potentials and edges of a bulk crystal in our DFT code, 2 runs (5 to 10 atoms): 8 to 12 s each on 16 vCPUs (AMD EPYC, Intel Xeon).", "HSE06 band edges of a bulk crystal in our DFT code (10 atoms): 7 s on 16 vCPUs (AMD EPYC).", "HSE06 band edges of a bulk crystal in our DFT code (5 atoms): 21 s on 16 vCPUs (AMD EPYC).", "r²SCAN+rVV10 relaxation of a slab in our DFT code, 3 runs (105 to 225 atoms): 73 to 615 s each on 16 vCPUs (AMD EPYC).", "r²SCAN+rVV10 single point of a slab in our DFT code, 3 runs (105 to 225 atoms): 54 to 175 s each on 16 vCPUs (AMD EPYC, Intel Xeon)."]}